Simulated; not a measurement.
{"reaction": "Cu(Me-amd) + N2H4 → Cu(NH2NH) + HMe-amd", "what": "Protolysis in the gas: the NH2NH of N2H4 takes the place of Me-amd on Cu, and that leaves with its H.", "abbreviations": {"HMe-amd": "N,N'-dimethylacetamidine, C4H10N2", "Me-amd": "N,N'-dimethylacetamidinate, C4H9N2"}, "about": "One reaction of two uncharged molecules in the gas. The first is a precursor for atomic layer or chemical vapour deposition, a fragment of one or the product of its earlier exchanges, and the other a co-reactant, etchant, by-product or radical that it may meet. Such reactions run where doses overlap, and are only analogues of those on a surface. The reaction was listed by rule, so the same pair may react faster in another way, and its molecules may never have been made. Each is taken as a monomer, though some, such as BH3 and many of Al's, dimerise. Formulas show which atoms are joined, and no multiple bonds.", "method": {"program": "PySCF 2.15.1, in Gaussian basis sets with density fitting. Elements beyond Kr have scalar-relativistic core potentials, and lighter ones no relativity.", "search": "The learned potential OrbMol-v2 searched each molecule's shapes, conformers and spins. It sought the path from random guesses with the bonds half made, and by drawing the free molecules together, and followed each saddle down on both sides. Isomers of one complex are taken to interconvert freely.", "structures": "The lowest few forms of each molecule and the lowest path's saddles were relaxed in ωB97X-D3(BJ), in def2-TZVP with def2-SVP on C and H. So were that path's intermediates, and the reactants' complex and the deepest one where the potential binds them by over 34 kJ/mol, in one whole spin. That functional also gave the harmonic vibrations (by finite differences), the dipoles, the Mayer bond orders and the Hirshfeld charges, whose free atoms are spherical, spin-restricted Hartree–Fock ones.", "energies": "Single points on those structures in def2-TZVPD, with no counterpoise correction. ωB97M-V is the main method, and each molecule has the spin that is lowest in it. Open shells are unrestricted, and so is a singlet saddle, pair's complex or molecule with a partly filled d shell, where ωB97X-D3(BJ) finds that lower. Those states were tested for stability only in that functional, from which the others start. The d⁰ molecules of Cr, Ru and Os were tested too, unless a doubt says otherwise, but are taken as open shells only where all four functionals prefer that by 8 kJ/mol or more, since exact exchange favours it. Other singlet molecules are restricted and untested. r²SCAN has no exact exchange, and usually puts barriers too low. Spin–orbit coupling is left out, but for the levels of free O, OH and halogen atoms, which are from separate first-order PBE0 runs in our DFT code.", "CCSD(T)": "On restricted Hartree–Fock orbitals with a frozen core, in def2-TZVPP, plus MP2's change on going to def2-QZVPP. It isn't extrapolated to a complete basis. Transition metals' outer s and p shells, and the d shells of Ga to Br and In to I, are correlated in these valence bases with no counterpoise correction, which overbinds their saddles and complexes (by up to 26 kJ/mol, or 39%, in a few tests in MP2).", "thermal_terms": "Ideal gases at 1 bar, of rigid rotors with unscaled harmonic vibrations, each in one conformer. The entropy of modes under about 100 cm⁻¹ is damped by Grimme's formula. All the methods share these terms.", "rates": "Transition-state theory from the free reactants over each saddle, with Eckart's tunnelling. That is in series with their meeting, as hard spheres 5 Å across, and with the products' parting, by detailed balance with such a meeting (or for a single product, with its falling apart at kT/h). They're forward rates, in the limit of high pressure, with any complex in a steady state. An error of 10 kJ/mol changes one eightfold at 300 °C. The shared entropies' error can be tenfold too, and isn't in the spread."}, "known_errors": ["Against measurements on small molecules, ωB97M-V missed three of our five marks. Its reaction enthalpies are off by 7 kJ/mol on average (8%) in 27 cases with no transition metal, which passed, and by 20 (24%) in 14 with one, which missed. Its 16 rates of abstraction are off threefold on average, which passed. Its 12 other rates are off twentyfold, and their changes between like cases by 106%, which missed. The worst are its only two of transition metals: Ti(NMe2)4 with NH3 is ten million times too slow, for no known reason, and Fe(CO)4 with H2, which changes spin, 20,000 times too fast. Its 20 activation energies are off by 7 kJ/mol (42%), which missed. In that order CCSD(T), which lacks that Ti case, is off by 6%, 16%, elevenfold, eightfold and 21%. Four more cases have no calculated rate. Nearly all the rates are of silanes and germanes, and none is of Mo, W, Ru, Rh or Ir, nor of an exchange between centres, a silylation, an addition to an oxo or a transfer of O.", "In 47 random cases with a rate, most of them small, a separate search from other random starts gave one over ten times higher in 1 (2%), by 300,000 times, and over ten times lower in 2.", "DFT refines only the potential's lowest saddle for a stage, unless that fails. "], "molecules": {"Cu(Me-amd)": {"spin": "singlet", "reacting_bonds": ["Cu–N 2.03 Å, order 0.47; summed over that group's 2 donor atoms, 0.94"], "charges_e": ["Cu +0.38"], "dipole_D": 0.59, "symmetry_number": 1}, "N2H4": {"spin": "singlet", "reacting_bonds": ["H–N 1.02 Å, order 0.99"], "dipole_D": 2.04, "symmetry_number": 2}, "Cu(NH2NH)": {"spin": "singlet", "reacting_bonds": ["Cu–N 1.84 Å, order 1.01; summed over that group's 2 donor atoms, 1.08"], "charges_e": ["Cu +0.32"], "dipole_D": 4.08, "symmetry_number": 1}, "HMe-amd": {"spin": "singlet", "reacting_bonds": ["H–N 1.00 Å, order 0.97"], "dipole_D": 2.53, "symmetry_number": 1}}, "reaction_enthalpy_at_298_K_kJ_mol": {"ωB97M-V": 70.1, "PW6B95-D3(BJ)": 65.0, "PBE0-D3(BJ)": 61.5, "r²SCAN-D4": 47.8, "CCSD(T)": 79.4, "range": "31.6 kJ/mol, 49% of their mean size", "signs": "agree"}, "of_which_zero_point_kJ_mol": 0.8, "reaction_entropy_at_298_K_J_mol_K": 17.8, "ωB97M-V_reaction_free_energy_at_1_bar_kJ_mol": {"100 °C": 63.1, "200 °C": 60.7, "300 °C": 58.2, "400 °C": 55.7}, "paths": [{"whole_spin": "singlet", "tries": 72, "path": "The lowest found. A lower one may exist.", "stages": [{"saddle_between": "the reactants' complex and the products' complex, by descents on the potential, whose saddle is like this one", "imaginary_mode_cm-1": "1206i", "enthalpy_over_the_free_reactants_at_298_K_kJ_mol": {"ωB97M-V": -76.5, "PW6B95-D3(BJ)": -70.6, "PBE0-D3(BJ)": -90.2, "r²SCAN-D4": -107.2, "range": "36.6 kJ/mol, 42% of their mean size", "signs": "agree"}, "of_which_zero_point_kJ_mol": -3.6, "entropy_at_298_K_J_mol_K": -173.8, "parting": ["Cu–N 1.92 Å, order 0.58", "H–N 1.35 Å, order 0.58"], "forming": ["Cu–N 1.93 Å, order 0.65; summed over that group's 2 donor atoms, 0.67", "H–N 1.27 Å, order 0.48"], "charge_on_the_first_reactants_atoms_e": 0.14, "structure_Å": "Cu 0.00 0.00 0.00; C -3.05 -0.13 0.38; H -2.75 -0.83 1.17; H -3.73 -0.67 -0.30; H -3.64 0.67 0.87; N -1.86 0.37 -0.28; C -1.98 1.25 -1.27; C -3.37 1.71 -1.68; H -3.87 2.19 -0.83; H -3.98 0.85 -1.97; H -3.35 2.42 -2.52; N -0.90 1.72 -1.89; C -0.97 2.70 -2.96; H 0.06 2.93 -3.27; H -1.51 2.33 -3.86; H -1.44 3.65 -2.65; N 2.05 0.07 -2.15; H 1.45 0.11 -2.96; H 2.12 -0.91 -1.90; N 1.39 0.79 -1.08; H 2.07 1.43 -0.70; H 0.26 1.37 -1.54"}], "lowest_complexes_found": [{"what": "the reactants' complex", "enthalpy_over_the_free_reactants_at_298_K_kJ_mol": {"ωB97M-V": -128.7, "PW6B95-D3(BJ)": -123.9, "PBE0-D3(BJ)": -134.1, "r²SCAN-D4": -153.1, "range": "29.2 kJ/mol, 22% of their mean size", "signs": "agree"}, "entropy_at_298_K_J_mol_K": -166.5, "parting": ["Cu–N 1.88 Å, order 0.71; summed over that group's 2 donor atoms, 0.77", "H–N 1.03 Å, order 1.00"], "forming": ["Cu–N 1.95 Å, order 0.53", "H–N 2.16 Å, order 0.07"], "charge_on_the_first_reactants_atoms_e": -0.13}]}], "rates": {"°C": [100, 200, 300, 400], "log10_rate_constant_cm3_per_molecule_and_s": {"ωB97M-V": [-18.3, -16.1, -14.7, -13.7], "PW6B95-D3(BJ)": [-17.6, -15.6, -14.2, -13.3], "PBE0-D3(BJ)": [-17.1, -15.2, -13.9, -13.0], "r²SCAN-D4": [-15.2, -13.7, -12.7, -11.9], "range": [3.1, 2.4, 2.0, 1.8]}, "ωB97M-V_log10_chance_per_collision": [-9.0, -6.8, -5.4, -4.4], "ωB97M-V_limited_at_300_°C_by": "the products' parting, so this is only a ceiling, and the need to line up can make the real rate far lower", "ωB97M-V_tunnelling_factor_at_the_highest_saddle": [1.0, 1.0, 1.0, 1.0]}, "doubts": ["Some of these results are doubtful; see the notes after them."], "notes_on_the_results": {"doubts": ["Its highest saddle lies below the free reactants in electronic energy, where transition-state theory overstates the rate. No barrier was sought on the way into the complex before it.", "At 100 °C and 1 bar a complex's free energy in ωB97M-V is 66 kJ/mol under both the free reactants' and the products'. So once collisions have cooled it the pair can be held there, and the products may come far more slowly than this rate, which counts only free reactants."]}, "run_times": ["search over shapes, conformers and spins, with the learned potential OrbMol-v2, 4 runs (6 to 16 atoms): 16 to 63 s each on 4 vCPUs (AMD EPYC).", "ωB97X-D3(BJ) relaxations and vibrations, and single points in four functionals, in PySCF, 2 runs (16 atoms): 518 to 1,085 s each on 8 vCPUs (AMD EPYC, Intel Xeon).", "ωB97X-D3(BJ) relaxations and vibrations, and single points in four functionals, in PySCF (6 atoms): 35 s on 4 vCPUs (AMD EPYC).", "ωB97X-D3(BJ) relaxations and vibrations, and single points in four functionals, in PySCF (6 atoms): 280 s on 16 vCPUs (AMD EPYC).", "search for a reaction's path, with the learned potential OrbMol-v2 (22 atoms): 897 s on 16 vCPUs (AMD EPYC).", "ωB97X-D3(BJ) saddle search and vibrations, and single points in four functionals, in PySCF (22 atoms): 1,495 s on 8 vCPUs (AMD EPYC).", "ωB97X-D3(BJ) relaxation of a complex, its vibrations, and single points in four functionals, in PySCF (22 atoms): 2,079 s on 8 vCPUs (Intel Xeon).", "CCSD(T) in a triple-zeta basis, and MP2 in that and a quadruple-zeta one, in PySCF (16 atoms): 3,527 s on 32 vCPUs (Intel Xeon).", "CCSD(T) in a triple-zeta basis, and MP2 in that and a quadruple-zeta one, in PySCF (6 atoms): 22 s on 4 vCPUs (AMD EPYC).", "CCSD(T) in a triple-zeta basis, and MP2 in that and a quadruple-zeta one, in PySCF (6 atoms): 180 s on 8 vCPUs (AMD EPYC).", "CCSD(T) in a triple-zeta basis, and MP2 in that and a quadruple-zeta one, in PySCF (16 atoms): 1,722 s on 16 vCPUs (AMD EPYC)."]}